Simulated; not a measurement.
{"series": "Light impurities in TaSi₂, at Ta vacancies", "what_changes": "the guest", "about": "These values are gathered from the members' own records, and the series may have further members that aren't given here. A pair of members is compared in the methods that have both. The methods disagree on it if two put it in opposite orders, each by more than any stated margin, and it's otherwise too close to tell if one is within that margin. Signs are counted likewise. A percentage is null where the mean size is within the margin. Agreement between methods doesn't show that they're right.", "quantities": [{"quantity": "the static solution energy from the guest's element, with the removed atom going to its own pure element, in eV", "methods_and_checks": ["Calculated in VASP, in an ideal crystal, at r²SCAN's structures, which began from learned potentials' searches. The other methods are single points. We found no sound measurement for this sort of guest and host, so these values are unchecked."], "members": [{"member": "H", "note": "The guest's element is taken as H₂ gas.", "r²SCAN": 3.81, "r²SCAN+rVV10": 3.86, "PBEsol": 3.55, "RPBE": 3.56}, {"member": "He", "note": "The guest's element is taken as He gas.", "r²SCAN": 4.54, "r²SCAN+rVV10": 4.58, "PBEsol": 4.29, "RPBE": 4.27}, {"member": "B", "note": "The guest's element is taken as α-rhombohedral B.", "r²SCAN": 4.27, "r²SCAN+rVV10": 4.37, "PBEsol": 4.32, "RPBE": 4.0}, {"member": "C", "note": "The guest's element is taken as diamond, which is not its standard state.", "r²SCAN": 5.8, "r²SCAN+rVV10": 5.88, "PBEsol": 5.72, "RPBE": 5.34}, {"member": "N", "note": "The guest's element is taken as N₂ gas.", "r²SCAN": 4.16, "r²SCAN+rVV10": 4.11, "PBEsol": 3.92, "RPBE": 4.2}, {"member": "O", "note": "The guest's element is taken as O₂ gas.", "r²SCAN": 1.51, "r²SCAN+rVV10": 1.48, "PBEsol": 1.4, "RPBE": 1.66}, {"member": "F", "note": "The guest's element is taken as F₂ gas.", "r²SCAN": 1.91, "r²SCAN+rVV10": 1.9, "PBEsol": 1.86, "RPBE": 2.01}, {"member": "P", "note": "The guest's element is taken as P₂ gas, which is not its standard state.", "r²SCAN": 3.69, "r²SCAN+rVV10": 3.52, "PBEsol": 2.91, "RPBE": 3.42}, {"member": "S", "note": "The guest's element is taken as S₂ gas, which is not its standard state. In the lowest interstitial at least one of the host's atoms has left its own site, which may take a high barrier. The values assume that such an atom stays near, though it may go off altogether and leave the guest with a vacancy. By the quicker settings, the guest in the undisturbed crystal lies about 0.5 eV higher, and would have a higher solution energy, a stronger binding to vacancies and perhaps a lower barrier, by up to that much. Its own record lists a doubt.", "r²SCAN": 4.17, "r²SCAN+rVV10": 4.02, "PBEsol": 3.44, "RPBE": 3.97}, {"member": "Cl", "note": "The guest's element is taken as Cl₂ gas.", "r²SCAN": 5.89, "r²SCAN+rVV10": 5.76, "PBEsol": 5.3, "RPBE": 5.75}, {"member": "Ar", "note": "The guest's element is taken as Ar gas.", "r²SCAN": 10.2, "r²SCAN+rVV10": 10.09, "PBEsol": 9.51, "RPBE": 9.9}, {"member": "Br", "note": "The guest's element is taken as Br₂ gas, which is not its standard state. In the lowest interstitial at least one of the host's atoms has left its own site, which may take a high barrier. The values assume that such an atom stays near, though it may go off altogether and leave the guest with a vacancy. Its own record lists a doubt.", "r²SCAN": 7.02, "r²SCAN+rVV10": 6.86, "PBEsol": 6.23, "RPBE": 6.76}, {"member": "I", "note": "The guest's element is taken as I₂ gas, which is not its standard state. In the lowest interstitial at least one of the host's atoms has left its own site, which may take a high barrier. The values assume that such an atom stays near, though it may go off altogether and leave the guest with a vacancy. That vacancy isn't a plain one: with the guest a host atom leaves its site. Its own record lists a doubt.", "r²SCAN": 8.26, "r²SCAN+rVV10": 8.02, "PBEsol": 7.2, "RPBE": 7.84}], "agreement": {"margin": 0.03, "all methods": {"on_each_member's_sign": {"agree": 13, "disagree": 0}, "on_each_pair's_order": {"agree": 72, "disagree": 3, "too_close_to_tell": 3}}, "r²SCAN+rVV10 against r²SCAN": {"on_each_member's_sign": {"agree": 13, "disagree": 0}, "on_each_pair's_order": {"agree": 76, "disagree": 1, "too_close_to_tell": 1}, "mean_difference": -0.06, "mean_absolute_difference_as_percent_of_the_mean_size": 2.0, "mean_absolute_difference_in_changes_between_members_as_percent_of_their_mean_size": 4.7}, "PBEsol against r²SCAN": {"on_each_member's_sign": {"agree": 13, "disagree": 0}, "on_each_pair's_order": {"agree": 74, "disagree": 2, "too_close_to_tell": 2}, "mean_difference": -0.429, "mean_absolute_difference_as_percent_of_the_mean_size": 8.7, "mean_absolute_difference_in_changes_between_members_as_percent_of_their_mean_size": 15.2}, "RPBE against r²SCAN": {"on_each_member's_sign": {"agree": 13, "disagree": 0}, "on_each_pair's_order": {"agree": 75, "disagree": 1, "too_close_to_tell": 2}, "mean_difference": -0.196, "mean_absolute_difference_as_percent_of_the_mean_size": 4.8, "mean_absolute_difference_in_changes_between_members_as_percent_of_their_mean_size": 7.6}}}, {"quantity": "the static binding energy of an interstitial guest to the vacancy, positive where they attract, in eV", "methods_and_checks": ["Calculated in VASP, in an ideal crystal, at r²SCAN's structures, which began from learned potentials' searches. The other methods are single points. We found no sound measurement for this sort of guest and host, so these values are unchecked."], "members": [{"member": "H", "r²SCAN": 0.57, "r²SCAN+rVV10": 0.57, "PBEsol": 0.53, "RPBE": 0.53}, {"member": "He", "r²SCAN": 3.69, "r²SCAN+rVV10": 3.72, "PBEsol": 3.52, "RPBE": 3.47}, {"member": "B", "r²SCAN": 0.7, "r²SCAN+rVV10": 0.68, "PBEsol": 0.55, "RPBE": 0.6}, {"member": "C", "r²SCAN": 1.03, "r²SCAN+rVV10": 1.08, "PBEsol": 1.02, "RPBE": 0.93}, {"member": "N", "r²SCAN": 0.98, "r²SCAN+rVV10": 1.02, "PBEsol": 1.0, "RPBE": 0.96}, {"member": "O", "r²SCAN": 1.79, "r²SCAN+rVV10": 1.8, "PBEsol": 1.79, "RPBE": 1.75}, {"member": "F", "r²SCAN": 2.37, "r²SCAN+rVV10": 2.4, "PBEsol": 2.47, "RPBE": 2.34}, {"member": "P", "r²SCAN": 2.83, "r²SCAN+rVV10": 2.93, "PBEsol": 3.19, "RPBE": 2.95}, {"member": "S", "note": "In the lowest interstitial at least one of the host's atoms has left its own site, which may take a high barrier. The values assume that such an atom stays near, though it may go off altogether and leave the guest with a vacancy. By the quicker settings, the guest in the undisturbed crystal lies about 0.5 eV higher, and would have a higher solution energy, a stronger binding to vacancies and perhaps a lower barrier, by up to that much. Its own record lists a doubt.", "r²SCAN": 3.77, "r²SCAN+rVV10": 3.85, "PBEsol": 3.95, "RPBE": 3.71}, {"member": "Cl", "r²SCAN": 4.17, "r²SCAN+rVV10": 4.24, "PBEsol": 4.25, "RPBE": 3.93}, {"member": "Ar", "r²SCAN": 4.89, "r²SCAN+rVV10": 4.95, "PBEsol": 5.0, "RPBE": 4.75}, {"member": "Br", "note": "In the lowest interstitial at least one of the host's atoms has left its own site, which may take a high barrier. The values assume that such an atom stays near, though it may go off altogether and leave the guest with a vacancy. Its own record lists a doubt.", "r²SCAN": 3.93, "r²SCAN+rVV10": 4.03, "PBEsol": 4.18, "RPBE": 3.85}, {"member": "I", "note": "In the lowest interstitial at least one of the host's atoms has left its own site, which may take a high barrier. The values assume that such an atom stays near, though it may go off altogether and leave the guest with a vacancy. That vacancy isn't a plain one: with the guest a host atom leaves its site. Its own record lists a doubt.", "r²SCAN": 3.59, "r²SCAN+rVV10": 3.7, "PBEsol": 3.87, "RPBE": 3.56}], "agreement": {"margin": 0.03, "all methods": {"on_each_member's_sign": {"agree": 13, "disagree": 0}, "on_each_pair's_order": {"agree": 75, "disagree": 1, "too_close_to_tell": 2}}, "r²SCAN+rVV10 against r²SCAN": {"on_each_member's_sign": {"agree": 13, "disagree": 0}, "on_each_pair's_order": {"agree": 77, "disagree": 0, "too_close_to_tell": 1}, "mean_difference": 0.0508, "mean_absolute_difference_as_percent_of_the_mean_size": 2.0, "mean_absolute_difference_in_changes_between_members_as_percent_of_their_mean_size": 2.8}, "PBEsol against r²SCAN": {"on_each_member's_sign": {"agree": 13, "disagree": 0}, "on_each_pair's_order": {"agree": 75, "disagree": 1, "too_close_to_tell": 2}, "mean_difference": 0.0777, "mean_absolute_difference_as_percent_of_the_mean_size": 5.1, "mean_absolute_difference_in_changes_between_members_as_percent_of_their_mean_size": 10.8}, "RPBE against r²SCAN": {"on_each_member's_sign": {"agree": 13, "disagree": 0}, "on_each_pair's_order": {"agree": 76, "disagree": 1, "too_close_to_tell": 1}, "mean_difference": -0.0754, "mean_absolute_difference_as_percent_of_the_mean_size": 3.6, "mean_absolute_difference_in_changes_between_members_as_percent_of_their_mean_size": 5.8}}}]}